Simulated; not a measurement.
{"material": "P-3m1 Co₂AlSi₂(11-20) on Fm-3m ScN(100)", "family": "metals on semiconductors and insulators", "design": {"substrate": "ScN", "film": "Co2AlSi2", "fit": 1}, "method": "One abrupt interface between two stoichiometric slabs in vacuum, at 0 K, with the film strained to the substrate. Indices are on the axes of each space group's standard setting. Each crystal was relaxed beforehand in r²SCAN+rVV10 in VASP. The learned potential PET-MAD ranked its faces and endings, and with D3 chose the arrangement, and but for magnetic metals and some other magnets set the film's thinning and inner displacements and each slab's far face, which DFT holds as they are. r²SCAN+rVV10 in our DFT code (PAW, 480 eV, dipole correction) relaxed up to 6 Å on each side of the interface, and the same atoms of each slab alone, for up to three pairs of endings. The values are those of the pair with the highest work of separation less the cost of its two cuts, which is the potential's less what the bare slabs gain in DFT. Band edges are those of the unstrained bulk crystals in HSE06, plus any spin–orbit shift from r²SCAN in VASP, lined up by the atoms' potentials in each slab's middle, and followed to the interface along any field there.", "check_against_measurements": {"summary": "The barriers were compared with published measurements on 249 pairs, whatever face was measured and with a pair's two barriers related by its measured gap, and were 0.45 eV off for electrons and 0.53 for holes (root mean square), with the largest misses on wide gaps. Their differences between two substrates under one metal beat predicting none, though for electrons only narrowly without the gaps of over 5 eV, but those between two metals on one substrate didn't: they were 0.44 eV off against 0.38, though 70% of those measured at 0.2 eV or more had the right sign. The works were compared with those of 62 pairs, mostly from liquid drops on ceramics or glass and then raised by 28% (the median by which the solid metals' calculated surface energies exceed their liquids' measured surface tensions), and were 0.76 J/m² too high on average, most of all on nitrides, SiC and diamond, and their differences were worse than predicting none (1.04 against 0.54 J/m²). The dipole is unchecked. Where two metals' barriers were calculated to differ by 0.65 eV or more, the measured difference was typically a third of that, so a ranking of metals is the calculation's, and may not hold in real contacts. The 25 electron barriers that were calculated at 0.6 eV or less, with 1.5 eV or more for holes, were 0.5 eV too low on average. About a fifth of the library was added after this comparison: most of its magnets, ordered alloys and semimetals, every crystal of over 24 atoms, and those with Pr, Nd or a noble gas. Eleven electron barriers with those metals, seven of them Cr's, were then 0.77 eV off, or 0.43 without Cr on BN, which was 2.2 eV too low. Three more were stopped unfinished.", "properties": {"electron barrier": {"bar": "missed, with an error in a change of substrate of 0.63 eV, against a bar of 0.40 and 1.31 for predicting no change", "least_change_taken_as_resolved": "0.65 eV"}, "hole barrier": {"bar": "missed, with an error in a change of substrate of 0.80 eV, against a bar of 0.40 and 1.71 for predicting no change", "least_change_taken_as_resolved": "0.8 eV"}}, "failed": {"a barrier's change between two metals on one substrate": "an error of 0.44 eV, against a bar of 0.40 and 0.38 for predicting no change", "work of separation": "an error in a change of 1.04 J/m², against a bar of 0.45 and 0.54 for predicting no change"}}, "known_limit": "Against measurements of liquid metals on crystals with a gap, this method's works of separation did worse than predicting no change. They are those of ideal, clean faces, and can be many times the measured ones, above all on diamond, SiC and nitrides. Our DFT code often warns that a k-mesh, which is shifted off Γ, lacks the crystal's symmetry. For 107 bulk crystals with that warning, the HSE06 gaps were within 0.1 eV of VASP's. Its effect on the slabs is untested.", "warnings": ["Nothing tests how far the two crystals would react in time, or whether this interface could be grown. Other faces, endings or oxygen contents can give very different values."], "caution": "Some of these results are doubtful; see the notes after them.", "substrate": {"formula": "ScN", "space_group": "Fm-3m", "lattice_lengths_A": [4.503, 4.503, 4.503], "face": "(100)", "cells_in_the_ending": 1, "outer_planes_before_relaxing": "ScN, ScN at 2.3 Å", "on_the_relaxed_bare_face": "each element's outermost atom lies at a depth of 0.0 Å for N and 0.0 Å for Sc", "hse06_gap_eV": 0.92, "r2scan_rvv10_gap_without_spin_orbit_coupling_eV": 0.32, "spin_orbit_coupling_included": false, "bare_ionisation_energy_eV": 4.22, "bare_electron_affinity_eV": 3.3}, "film": {"formula": "Co2AlSi2", "space_group": "P-3m1", "lattice_lengths_A": [3.884, 3.884, 4.58], "face": "(11-20)", "cells_in_the_ending": 1, "outer_planes_before_relaxing": "Co₂AlSi₂, Co₂AlSi₂ at 1.9 Å", "on_the_relaxed_bare_face": "each element's outermost atom lies at a depth of 0.0 Å for Al, 0.2 Å for Co and 0.2 Å for Si", "note": "The lattice lengths are the unstrained crystal's, and the bare levels the strained film's.", "bare_work_function_eV": 5.01}, "fit": "2 cells of Co₂AlSi₂(11-20) on 6 of ScN(100), with [0001] along [001], in 60.8 Å² and 180 atoms; the film is strained by +0.4% and −1.7% in the plane and +0.6% along its normal", "values": {"electron_barrier_eV": -0.16, "hole_barrier_eV": 1.08, "work_of_separation_J_per_m2": 2.01, "shortest_distance_across_A": 1.83, "interface_dipole_eV": 1.87}, "standard_errors": {"electron_barrier_eV": 0.2, "hole_barrier_eV": 0.2, "interface_dipole_eV": 0.2}, "definitions": {"electron_barrier_eV": "The substrate's conduction edge less the Fermi level.", "hole_barrier_eV": "The Fermi level less the substrate's valence edge.", "work_of_separation_J_per_m2": "The energy to part the interface into two relaxed slabs, with the film still strained.", "shortest_distance_across_A": "The shortest distance between an atom of the substrate and one of the film.", "interface_dipole_eV": "How far joining raises the film's levels against the substrate's, from where a common vacuum level puts them.", "standard_errors": "Rough allowances for tied endings, a field in a slab, charge in r²SCAN's bands or a semimetal's gap on the k-mesh. They aren't statistical, and leave out the method's own error."}, "search": ["the learned potential PET-MAD, with D3's dispersion, relaxed 32 placings, and has a work of separation of 2.25 J/m² for this one", "ScN ends, before relaxing and in one cell of its face, in ScN, ScN at 2.3 Å", "Co₂AlSi₂ ends, before relaxing and in one cell of its face, in Co₂AlSi₂, Co₂AlSi₂ at 1.9 Å"], "other_endings": [], "bonding": "shortest distance across 1.83 Å (Si–N, the film's atom first); contacts within 1.17 times their covalent radii and 0.7 Å of both atoms' shortest: Si–N 3.3 per nm² at 1.83–1.84 Å, Al–N 3.3 per nm² at 1.95 Å, Co–N 3.3 per nm² at 2.06 Å, Si–Sc 3.3 per nm² at 2.65 Å, Co–Sc 3.3 per nm² at 2.67 Å", "structure": {"cell_A": [[3.184, 3.184, 0.0], [-9.553, 9.553, 0.0], [0.0, 0.0, 46.08]], "symbols": "Sc N Sc N Sc N Sc N Sc N Sc N Sc N Sc N Sc N Sc N Sc N Sc N Sc N Sc N Sc N Sc N Sc N Sc N Sc N Sc N Sc N Sc N Sc N Sc N Sc N Sc N Sc N Sc N Sc N Sc N Sc N Sc N Sc N Sc N Sc N Sc N Sc N Sc N Sc N Sc N Sc N Sc N Sc N Sc N Sc N Sc N Sc N Sc N Sc N Sc N Sc N Sc N Sc N Sc N Sc N Sc N Sc N Sc N Sc N Sc N Co Co Al Si Si Co Co Al Si Si Co Co Al Si Si Co Co Al Si Si Co Co Al Si Si Co Co Al Si Si Co Co Al Si Si Co Co Al Si Si Co Co Al Si Si Co Co Al Si Si Co Co Al Si Si Co Co Al Si Si", "substrate_atoms": 120, "positions_from_the_learned_potential_A": [[-4.78, 7.96, 6.98], [-3.18, 9.55, 6.95], [-6.37, 6.37, 9.15], [-4.78, 7.96, 9.13], [-4.78, 7.96, 11.37], [-3.18, 9.55, 11.37], [-6.37, 6.37, 13.62], [-4.78, 7.96, 13.62], [-4.78, 7.96, 15.87], [-6.37, 6.37, 15.87], [-3.18, 9.55, 18.12], [-4.78, 7.96, 18.12], [-4.78, 7.96, 20.38], [-6.37, 6.37, 20.38], [-6.37, 6.37, 22.58], [-4.78, 7.96, 22.61], [-4.77, 7.96, 24.79], [-6.37, 6.37, 24.86], [-6.29, 6.34, 26.99], [-4.76, 7.97, 27.08], [-4.78, 11.14, 6.98], [-6.37, 9.55, 6.95], [-6.37, 9.55, 9.15], [-4.78, 11.14, 9.13], [-7.96, 7.96, 11.37], [-6.37, 9.55, 11.37], [-6.37, 9.55, 13.62], [-7.96, 7.96, 13.62], [-7.96, 7.96, 15.87], [-6.37, 9.55, 15.87], [-6.37, 9.55, 18.12], [-7.96, 7.96, 18.12], [-7.96, 7.96, 20.38], [-6.37, 9.55, 20.38], [-6.37, 9.55, 22.58], [-4.78, 11.14, 22.61], [-4.79, 11.14, 24.8], [-6.38, 9.54, 24.84], [-6.38, 9.48, 27.01], [-4.82, 11.07, 27.05], [-1.59, 4.78, 6.98], [0.0, 6.37, 6.95], [-3.18, 3.18, 9.15], [-1.59, 4.78, 9.13], [-1.59, 4.78, 11.37], [-3.18, 3.18, 11.37], [-3.18, 3.18, 13.62], [-1.59, 4.78, 13.62], [-1.59, 4.78, 15.87], [-3.18, 3.18, 15.87], [-3.18, 3.18, 18.12], [-1.59, 4.78, 18.12], [-1.59, 4.78, 20.38], [-3.18, 3.18, 20.38], [-3.18, 3.19, 22.58], [-1.59, 4.78, 22.6], [-1.59, 4.78, 24.79], [-3.18, 3.19, 24.81], [-3.21, 3.21, 26.97], [-1.55, 4.8, 27.01], [-1.59, 7.96, 6.98], [-3.18, 6.37, 6.95], [-3.18, 6.37, 9.15], [-1.59, 7.96, 9.13], [-4.78, 4.78, 11.37], [-3.18, 6.37, 11.37], [-3.18, 6.37, 13.62], [-4.78, 4.78, 13.62], [-1.59, 7.96, 15.87], [-3.18, 6.37, 15.87], [-3.18, 6.37, 18.12], [-1.59, 7.96, 18.12], [-4.78, 4.78, 20.38], [-3.18, 6.37, 20.38], [-3.18, 6.37, 22.58], [-1.6, 7.96, 22.6], [-1.59, 7.96, 24.79], [-3.19, 6.37, 24.81], [-3.15, 6.34, 26.97], [-1.63, 7.94, 27.01], [-7.96, 11.14, 6.98], [-6.37, 12.74, 6.95], [-9.55, 9.55, 9.15], [1.59, 1.59, 9.13], [1.59, 1.59, 11.37], [0.0, 0.0, 11.37], [0.0, 0.0, 13.62], [1.59, 1.59, 13.62], [1.59, 1.59, 15.87], [0.0, 0.0, 15.87], [0.0, 0.0, 18.12], [1.59, 1.59, 18.12], [1.59, 1.59, 20.38], [-9.55, 9.55, 20.38], [-9.55, 9.55, 22.58], [1.6, 1.6, 22.61], [-7.95, 11.16, 24.8], [0.01, 0.02, 24.84], [0.01, 0.07, 27.01], [1.63, 1.67, 27.05], [1.59, 4.78, 6.98], [0.0, 3.18, 6.95], [0.0, 3.18, 9.15], [1.59, 4.78, 9.13], [-1.59, 1.59, 11.37], [-0.0, 3.18, 11.37], [0.0, 3.18, 13.62], [-1.59, 1.59, 13.62], [1.59, 4.78, 15.87], [0.0, 3.18, 15.87], [0.0, 3.18, 18.12], [-1.59, 1.59, 18.12], [-1.59, 1.59, 20.38], [0.0, 3.18, 20.38], [-0.0, 3.18, 22.58], [-1.59, 1.59, 22.61], [1.59, 4.78, 24.78], [-0.0, 3.18, 24.86], [-0.08, 3.22, 26.99], [1.58, 4.77, 27.08], [-3.68, 7.49, 38.94], [0.49, 5.25, 38.94], [-1.6, 6.37, 39.13], [-5.29, 5.95, 38.94], [-1.08, 3.62, 38.93], [-1.33, 5.07, 37.02], [-1.86, 7.67, 37.02], [0.79, 3.98, 37.02], [-2.89, 3.5, 37.09], [-3.49, 6.07, 37.1], [-3.7, 7.45, 35.08], [0.51, 5.29, 35.08], [-1.6, 6.37, 35.09], [-5.26, 5.88, 35.11], [-1.12, 3.68, 35.11], [-1.31, 5.05, 33.12], [-1.89, 7.69, 33.12], [0.75, 3.92, 33.12], [-2.88, 3.49, 33.17], [-3.5, 6.07, 33.17], [-3.69, 7.47, 31.17], [0.5, 5.27, 31.17], [-1.59, 6.37, 31.2], [-5.28, 5.86, 31.19], [-1.09, 3.69, 31.19], [-1.28, 4.99, 29.07], [-1.91, 7.75, 29.07], [-4.6, 8.21, 29.02], [-2.97, 3.59, 29.58], [-3.4, 5.97, 29.58], [1.1, 2.72, 38.94], [-4.29, 10.03, 38.94], [-6.37, 11.15, 39.13], [-0.51, 1.17, 38.94], [-5.86, 8.39, 38.93], [-6.1, 9.85, 37.02], [-6.64, 12.45, 37.02], [-3.98, 8.76, 37.02], [-7.67, 8.27, 37.09], [1.28, 1.29, 37.1], [1.08, 2.68, 35.08], [-4.27, 10.06, 35.08], [-6.37, 11.15, 35.09], [-0.48, 1.1, 35.11], [-5.9, 8.46, 35.11], [-6.08, 9.85, 33.12], [2.89, 2.89, 33.12], [-3.95, 8.82, 33.12], [-7.68, 8.29, 33.21], [-8.26, 10.82, 33.21], [1.1, 2.72, 30.86], [-4.29, 10.02, 30.86], [-6.37, 11.15, 31.17], [-0.54, 1.25, 31.44], [-5.84, 8.31, 31.44], [-6.64, 9.31, 29.64], [-9.28, 9.8, 29.64], [1.41, 4.53, 29.02], [-5.04, 11.05, 28.87], [-7.7, 11.25, 28.87]], "relaxed_positions_A": [[-4.78, 7.96, 6.98], [-3.18, 9.55, 6.95], [-6.37, 6.37, 9.15], [-4.78, 7.96, 9.13], [-4.78, 7.96, 11.37], [-3.18, 9.55, 11.37], [-6.37, 6.37, 13.62], [-4.78, 7.96, 13.62], [-4.78, 7.96, 15.87], [-6.37, 6.37, 15.87], [-3.18, 9.55, 18.12], [-4.78, 7.96, 18.12], [-4.78, 7.96, 20.38], [-6.37, 6.37, 20.38], [-6.36, 6.36, 22.59], [-4.78, 7.96, 22.63], [-4.76, 7.95, 24.82], [-6.37, 6.37, 24.89], [-6.3, 6.33, 27.03], [-4.78, 7.97, 27.14], [-4.78, 11.14, 6.98], [-6.37, 9.55, 6.95], [-6.37, 9.55, 9.15], [-4.78, 11.14, 9.13], [-7.96, 7.96, 11.37], [-6.37, 9.55, 11.37], [-6.37, 9.55, 13.62], [-7.96, 7.96, 13.62], [-7.96, 7.96, 15.87], [-6.37, 9.55, 15.87], [-6.37, 9.55, 18.12], [-7.96, 7.96, 18.12], [-7.96, 7.96, 20.38], [-6.37, 9.55, 20.38], [-6.37, 9.55, 22.6], [-4.78, 11.14, 22.63], [-4.78, 11.13, 24.82], [-6.38, 9.54, 24.87], [-6.37, 9.49, 27.02], [-4.82, 11.07, 27.09], [-1.59, 4.78, 6.98], [0.0, 6.37, 6.95], [-3.18, 3.18, 9.15], [-1.59, 4.78, 9.13], [-1.59, 4.78, 11.37], [-3.18, 3.18, 11.37], [-3.18, 3.18, 13.62], [-1.59, 4.78, 13.62], [-1.59, 4.78, 15.87], [-3.18, 3.18, 15.87], [-3.18, 3.18, 18.12], [-1.59, 4.78, 18.12], [-1.59, 4.78, 20.38], [-3.18, 3.18, 20.38], [-3.19, 3.19, 22.6], [-1.59, 4.78, 22.61], [-1.59, 4.79, 24.83], [-3.18, 3.19, 24.84], [-3.2, 3.22, 27.02], [-1.55, 4.8, 27.04], [-1.59, 7.96, 6.98], [-3.18, 6.37, 6.95], [-3.18, 6.37, 9.15], [-1.59, 7.96, 9.13], [-4.78, 4.78, 11.37], [-3.18, 6.37, 11.37], [-3.18, 6.37, 13.62], [-4.78, 4.78, 13.62], [-1.59, 7.96, 15.87], [-3.18, 6.37, 15.87], [-3.18, 6.37, 18.12], [-1.59, 7.96, 18.12], [-4.78, 4.78, 20.38], [-3.18, 6.37, 20.38], [-3.18, 6.36, 22.6], [-1.6, 7.96, 22.61], [-1.59, 7.95, 24.83], [-3.19, 6.37, 24.84], [-3.17, 6.33, 27.02], [-1.63, 7.94, 27.04], [-7.96, 11.14, 6.98], [-6.37, 12.74, 6.95], [-9.55, 9.55, 9.15], [1.59, 1.59, 9.13], [1.59, 1.59, 11.37], [0.0, 0.0, 11.37], [0.0, 0.0, 13.62], [1.59, 1.59, 13.62], [1.59, 1.59, 15.87], [0.0, 0.0, 15.87], [0.0, 0.0, 18.12], [1.59, 1.59, 18.12], [1.59, 1.59, 20.38], [-9.55, 9.55, 20.38], [-9.55, 9.56, 22.6], [1.6, 1.6, 22.63], [-7.96, 11.16, 24.82], [0.01, 0.02, 24.87], [0.01, 0.07, 27.02], [1.63, 1.67, 27.09], [1.59, 4.78, 6.98], [0.0, 3.18, 6.95], [0.0, 3.18, 9.15], [1.59, 4.78, 9.13], [-1.59, 1.59, 11.37], [0.0, 3.18, 11.37], [0.0, 3.18, 13.62], [-1.59, 1.59, 13.62], [1.59, 4.78, 15.87], [0.0, 3.18, 15.87], [0.0, 3.18, 18.12], [-1.59, 1.59, 18.12], [-1.59, 1.59, 20.38], [0.0, 3.18, 20.38], [-0.0, 3.19, 22.59], [-1.59, 1.59, 22.63], [1.58, 4.79, 24.82], [-0.0, 3.19, 24.89], [-0.07, 3.22, 27.03], [1.59, 4.77, 27.14], [-3.67, 7.49, 39.03], [0.49, 5.25, 39.03], [-1.59, 6.37, 39.22], [-5.29, 5.94, 39.03], [-1.08, 3.61, 39.03], [-1.32, 5.07, 37.11], [-1.86, 7.67, 37.11], [0.8, 3.98, 37.11], [-2.88, 3.49, 37.19], [-3.49, 6.07, 37.19], [-3.7, 7.45, 35.18], [0.51, 5.29, 35.17], [-1.59, 6.37, 35.18], [-5.25, 5.88, 35.2], [-1.12, 3.68, 35.2], [-1.3, 5.04, 33.21], [-1.89, 7.7, 33.21], [0.76, 3.93, 33.21], [-2.88, 3.5, 33.28], [-3.49, 6.06, 33.28], [-3.68, 7.49, 31.23], [0.49, 5.25, 31.23], [-1.59, 6.37, 31.29], [-5.25, 5.86, 31.28], [-1.12, 3.69, 31.28], [-1.31, 4.98, 29.08], [-1.88, 7.76, 29.08], [-4.63, 8.17, 29.08], [-2.99, 3.58, 29.64], [-3.38, 5.98, 29.64], [1.1, 2.71, 39.03], [-4.28, 10.03, 39.03], [-6.37, 11.15, 39.22], [-0.51, 1.17, 39.03], [-5.86, 8.39, 39.03], [-6.1, 9.85, 37.11], [-6.64, 12.44, 37.11], [-3.98, 8.76, 37.11], [-7.66, 8.27, 37.19], [1.29, 1.29, 37.19], [1.08, 2.68, 35.18], [-4.27, 10.06, 35.17], [-6.37, 11.15, 35.18], [-0.48, 1.1, 35.2], [-5.9, 8.46, 35.2], [-6.07, 9.85, 33.18], [2.88, 2.89, 33.18], [-3.95, 8.81, 33.21], [-7.67, 8.3, 33.32], [-8.25, 10.81, 33.32], [1.08, 2.71, 30.86], [-4.27, 10.03, 30.87], [-6.37, 11.15, 31.24], [-0.54, 1.22, 31.48], [-5.83, 8.33, 31.48], [-6.65, 9.31, 29.68], [-9.28, 9.79, 29.68], [1.44, 4.57, 29.08], [-5.04, 11.06, 28.91], [-7.7, 11.23, 28.91]], "largest_force_eV_per_A": 0.021}, "notes_on_the_results": {"warnings": ["The Fermi level has reached r²SCAN's own conduction band, whose carriers hold it back, so the barriers are less sure. The edges are read just behind the relaxed atoms.", "A negative barrier's size isn't reliable, since the edges were corrected after the charge had settled, and the k-mesh misses the band's extremum. It means that there is little or no barrier, and that the other is about the gap."]}, "run_times": ["structure search with the learned potential PET-MAD and D3 (180 atoms): 477 s on 16 vCPUs (AMD EPYC).", "r²SCAN+rVV10 potentials and edges of a bulk crystal in our DFT code (2 atoms): 3 s on 16 vCPUs (AMD EPYC).", "HSE06 band edges of a bulk crystal in our DFT code (2 atoms): 4 s on 16 vCPUs (AMD EPYC).", "r²SCAN+rVV10 relaxation of a slab in our DFT code, 3 runs (60 to 180 atoms): 68 to 539 s each on 16 vCPUs (Intel Xeon).", "r²SCAN+rVV10 single point of a slab in our DFT code (180 atoms): 368 s on 60 vCPUs (Intel Xeon).", "r²SCAN+rVV10 single point of a slab in our DFT code, 2 runs (60 to 120 atoms): 168 to 256 s each on 16 vCPUs (Intel Xeon)."]}